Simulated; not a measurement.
{"reaction": "WH3Cl3 + AlH3 → WH4Cl2 + AlH2Cl", "what": "Exchange of ligands in the gas: Cl on W changes places with H on the Al of AlH3.", "about": "One reaction of two uncharged molecules in the gas. The first is a precursor for atomic layer or chemical vapour deposition, a fragment of one or the product of its earlier exchanges, and the other a co-reactant, etchant, by-product or radical that it may meet. Such reactions run where doses overlap, and are only analogues of those on a surface. The reaction was listed by rule, so the same pair may react faster in another way, and its molecules may never have been made. Each is taken as a monomer, though some, such as BH3 and many of Al's, dimerise. Formulas show which atoms are joined, and no multiple bonds.", "method": {"program": "PySCF 2.15.1, in Gaussian basis sets with density fitting. Elements beyond Kr have scalar-relativistic core potentials, and lighter ones no relativity.", "search": "The learned potential OrbMol-v2 searched each molecule's shapes, conformers and spins. It sought the path from random guesses with the bonds half made, and by drawing the free molecules together, and followed each saddle down on both sides. Isomers of one complex are taken to interconvert freely.", "structures": "The lowest few forms of each molecule and the lowest path's saddles were relaxed in ωB97X-D3(BJ), in def2-TZVP with def2-SVP on C and H. So were that path's intermediates, and the reactants' complex and the deepest one where the potential binds them by over 34 kJ/mol, in one whole spin. That functional also gave the harmonic vibrations (by finite differences), the dipoles, the Mayer bond orders and the Hirshfeld charges, whose free atoms are spherical, spin-restricted Hartree–Fock ones. A structure that is marked as repeated is ωB97X-V's instead, as are its vibrations.", "energies": "Single points on those structures in def2-TZVPD, with no counterpoise correction. ωB97M-V is the main method, and each molecule has the spin that is lowest in it. Open shells are unrestricted, and so is a singlet saddle, pair's complex or molecule with a partly filled d shell, where ωB97X-D3(BJ) finds that lower. Those states were tested for stability only in that functional, from which the others start. The d⁰ molecules of Cr, Ru and Os were tested too, unless a doubt says otherwise, but are taken as open shells only where all four functionals prefer that by 8 kJ/mol or more, since exact exchange favours it. Other singlet molecules are restricted and untested. r²SCAN has no exact exchange, and usually puts barriers too low. Spin–orbit coupling is left out, but for the levels of free O, OH and halogen atoms, which are from separate first-order PBE0 runs in our DFT code.", "CCSD(T)": "On restricted Hartree–Fock orbitals with a frozen core, in def2-TZVPP, plus MP2's change on going to def2-QZVPP. It isn't extrapolated to a complete basis. Transition metals' outer s and p shells, and the d shells of Ga to Br and In to I, are correlated in these valence bases with no counterpoise correction, which overbinds their saddles and complexes (by up to 26 kJ/mol, or 39%, in a few tests in MP2).", "thermal_terms": "Ideal gases at 1 bar, of rigid rotors with unscaled harmonic vibrations, each in one conformer. The entropy of modes under about 100 cm⁻¹ is damped by Grimme's formula. All the methods share these terms.", "rates": "Transition-state theory from the free reactants over each saddle, with Eckart's tunnelling. That is in series with their meeting, as hard spheres 5 Å across, and with the products' parting, by detailed balance with such a meeting (or for a single product, with its falling apart at kT/h). They're forward rates, in the limit of high pressure, with any complex in a steady state. An error of 10 kJ/mol changes one eightfold at 300 °C. The shared entropies' error can be tenfold too, and isn't in the spread."}, "known_errors": ["Against measurements on small molecules, ωB97M-V missed three of our five marks. Its reaction enthalpies are off by 7 kJ/mol on average (8%) in 27 cases with no transition metal, which passed, and by 20 (24%) in 14 with one, which missed. Its 16 rates of abstraction are off threefold on average, which passed. Its 12 other rates are off twentyfold, and their changes between like cases by 106%, which missed. The worst are its only two of transition metals: Ti(NMe2)4 with NH3 is ten million times too slow, for no known reason, and Fe(CO)4 with H2, which changes spin, 20,000 times too fast. Its 20 activation energies are off by 7 kJ/mol (42%), which missed. In that order CCSD(T), which lacks that Ti case, is off by 6%, 16%, elevenfold, eightfold and 21%. Four more cases have no calculated rate. Nearly all the rates are of silanes and germanes, and none is of Mo, W, Ru, Rh or Ir, nor of an exchange between centres, a silylation, an addition to an oxo or a transfer of O.", "In 47 random cases with a rate, most of them small, a separate search from other random starts gave one over ten times higher in 1 (2%), by 300,000 times, and over ten times lower in 2.", "DFT refines only the potential's lowest saddle for a stage, unless that fails. "], "molecules": {"WH3Cl3": {"search": "This form is from a further search, which made its ligands change places. It's 38 kJ/mol under the first search's in ωB97M-V.", "spin": "singlet", "reacting_bonds": ["W–Cl 2.26 Å, order 1.15"], "charges_e": ["W +0.44"], "dipole_D": 0.54, "symmetry_number": 3}, "AlH3": {"spin": "singlet", "reacting_bonds": ["Al–H 1.59 Å, order 0.95"], "charges_e": ["Al +0.49"], "dipole_D": 0.0, "symmetry_number": 6}, "WH4Cl2": {"search": "This form is from a further search, which started from its ligands in random directions. It's 21 kJ/mol under the first search's in ωB97M-V, from which the path was sought.", "spin": "singlet", "reacting_bonds": ["W–H 1.67 Å, order 0.90"], "charges_e": ["W +0.42"], "dipole_D": 0.42, "symmetry_number": 1}, "AlH2Cl": {"spin": "singlet", "reacting_bonds": ["Al–Cl 2.10 Å, order 1.18"], "charges_e": ["Al +0.52"], "dipole_D": 1.3, "symmetry_number": 2}}, "reaction_enthalpy_at_298_K_kJ_mol": {"ωB97M-V": -59.9, "PW6B95-D3(BJ)": -52.5, "PBE0-D3(BJ)": -53.0, "r²SCAN-D4": -52.0, "CCSD(T)": -57.1, "range": "7.9 kJ/mol, 14% of their mean size", "signs": "agree"}, "of_which_zero_point_kJ_mol": 4.5, "reaction_entropy_at_298_K_J_mol_K": 25.3, "ωB97M-V_reaction_free_energy_at_1_bar_kJ_mol": {"100 °C": -69.5, "200 °C": -72.3, "300 °C": -75.0, "400 °C": -77.7}, "paths": [{"whole_spin": "singlet", "tries": 64, "path": "The lowest found. A lower one may exist.", "stages": [{"repeated": "So it was repeated in ωB97X-V, which gave any structure and vibrations here.", "no_barrier": "On the potential the free reactants can fall together into the products' complex with no barrier. ωB97X-V single points at 23 places on that approach, from -6 to -166 kJ/mol over those molecules in their lowest spins (with the zero of the first run), show none over 4 kJ/mol, though one between two of them wouldn't show, and that functional and basis tend to bind more than ωB97M-V does."}], "lowest_complexes_found": [{"what": "the products' complex", "enthalpy_over_the_free_reactants_at_298_K_kJ_mol": {"ωB97M-V": -222.3, "PW6B95-D3(BJ)": -226.5, "PBE0-D3(BJ)": -230.0, "r²SCAN-D4": -227.3, "range": "7.7 kJ/mol, 3% of their mean size", "signs": "agree"}, "entropy_at_298_K_J_mol_K": -150.7, "parting": ["W–Cl 4.14 Å, order 0.00", "Al–H 3.07 Å, order 0.00"], "forming": ["W–H 1.67 Å, order 0.91", "Al–Cl 2.10 Å, order 1.20"], "other_bonds_between_the_two": ["W–Al 2.67 Å, order 0.52", "W–H 1.77 Å, order 0.58", "H–Al 2.11 Å, order 0.13", "H–Al 1.78 Å, order 0.35"], "charge_on_the_first_reactants_atoms_e": -0.21}, {"what": "the reactants' complex", "enthalpy_over_the_free_reactants_at_298_K_kJ_mol": {"ωB97M-V": -113.7, "PW6B95-D3(BJ)": -125.8, "PBE0-D3(BJ)": -125.6, "r²SCAN-D4": -125.6, "range": "12.1 kJ/mol, 10% of their mean size", "signs": "agree"}, "entropy_at_298_K_J_mol_K": -143.1, "parting": ["W–Cl 2.29 Å, order 1.12", "Al–H 1.73 Å, order 0.39"], "forming": ["W–H 1.81 Å, order 0.53", "Al–Cl 3.37 Å, order 0.03"], "other_bonds_between_the_two": ["W–Al 2.74 Å, order 0.46", "H–Al 1.80 Å, order 0.29"], "charge_on_the_first_reactants_atoms_e": -0.05}]}], "rates": {"no_saddle": "The methods enter only by the reaction's free energy, so their agreement says nothing of the rate's error.", "°C": [100, 200, 300, 400], "log10_rate_constant_cm3_per_molecule_and_s": {"hard spheres": [-9.4, -9.3, -9.3, -9.2]}, "ωB97M-V_log10_chance_per_collision": [0.0, 0.0, 0.0, 0.0], "ωB97M-V_limited_at_300_°C_by": "the reactants' meeting, so this is only a ceiling, and the need to line up can make the real rate far lower"}, "doubts": ["Some of these results are doubtful; see the notes after them."], "notes_on_the_results": {"doubts": ["At 100 °C and 1 bar a complex's free energy in ωB97M-V is 96 kJ/mol under both the free reactants' and the products'. So once collisions have cooled it the pair can be held there, and the products may come far more slowly than this rate, which counts only free reactants."]}, "run_times": ["search over shapes, conformers and spins, with the learned potential OrbMol-v2, 4 runs (4 to 7 atoms): 13 to 27 s each on 4 vCPUs (AMD EPYC, Intel Xeon).", "ωB97X-D3(BJ) relaxations and vibrations, and single points in four functionals, in PySCF, 4 runs (7 atoms): 278 to 413 s each on 8 vCPUs (AMD EPYC, Intel Xeon).", "search for forms with the ligands in other places, with the learned potential OrbMol-v2, 3 runs (7 atoms): 19 to 32 s each on 4 vCPUs (AMD EPYC, Intel Xeon).", "ωB97X-D3(BJ) relaxations and vibrations, and single points in four functionals, in PySCF, 3 runs (4 to 7 atoms): 15 to 285 s each on 4 vCPUs (AMD EPYC, Intel Xeon).", "search for a reaction's path, with the learned potential OrbMol-v2 (11 atoms): 247 s on 16 vCPUs (AMD EPYC).", "ωB97X-D3(BJ) single points along a path, and a saddle search from its top, in PySCF (11 atoms): 1,679 s on 8 vCPUs (AMD EPYC).", "ωB97X-V single points along a path, in PySCF (11 atoms): 672 s on 32 vCPUs (AMD EPYC).", "ωB97X-D3(BJ) relaxation of a complex, its vibrations, and single points in four functionals, in PySCF, 2 runs (11 atoms): 839 to 944 s each on 8 vCPUs (AMD EPYC).", "CCSD(T) in a triple-zeta basis, and MP2 in that and a quadruple-zeta one, in PySCF, 2 runs (7 atoms): 218 to 504 s each on 8 vCPUs (AMD EPYC).", "CCSD(T) in a triple-zeta basis, and MP2 in that and a quadruple-zeta one, in PySCF, 2 runs (4 atoms): 7 to 17 s each on 4 vCPUs (AMD EPYC)."]}